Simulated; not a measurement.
{"formula": "Ti3Cu4Sn4", "space_group": "Immm", "property": "Bader charges", "method": {"name": "r²SCAN, with Bader's analysis of the density", "program": "our DFT code", "known_error": "In our tests on over 100 crystals, our DFT code's and VASP's mean charges of an element differed by 0.01 e in the median, and by about 0.3 e at most, in perchlorates, where our DFT code's match a calculation with all the electrons."}, "notes": ["Sites are numbered by element in the order of the structure's list, and are given only where an element's atoms differ by 0.05 e or more.", "A Bader charge is not an oxidation state: in a salt it's usually smaller, and in an alloy it also counts how the atoms share the space.", "Our own script averages the atoms' charges, and gives any maximum of the density on a bond between two like atoms of a non-metal or metalloid to those atoms.", "Electrons between the atoms, as in an electride, count as an atom's unless the density has a maximum there.", "The values leave out spin–orbit coupling.", "The remaining notes are on the crystal's structure and ground state.", "r²SCAN can give a metal moments that are too large, or that the real one lacks, and can choose the wrong order."], "values": {"mean_charges_e": {"Ti": 1.24, "Cu": -0.34, "Sn": -0.59}, "charges_of_unlike_sites_e": {"Sn1": -0.88, "Sn2": -0.29}, "mean_basin_volumes_Å3": {"Ti": 13.0, "Cu": 14.7, "Sn": 23.9}}, "structure": {"cell": {"a": 4.14, "b": 6.922, "c": 13.483}, "sites": [["Ti", "2a", 0, 0, 0], ["Ti", "4j", 0.5, 0, 0.3802], ["Cu", "8l", 0, 0.3024, 0.3204], ["Sn", "4h", 0, 0.2097, 0.5], ["Sn", "4i", 0, 0, 0.2137]], "relaxed_in": "r²SCAN", "starting_structure": "a guess, made by putting other elements into a structure that a learned potential had relaxed, and scaling its cell"}, "ground_state": {"method": "r²SCAN", "program": "our DFT code", "energy_above_hull_meV_per_atom": 135, "magnetic_order": "ferromagnetic"}, "run_times": {"this_property": ["Our DFT code, r²SCAN single point with Bader charges (11 atoms, 480 k-points, spin-polarised): 39 s on 16 vCPUs (AMD EPYC)."]}}